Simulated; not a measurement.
{"formula": "ZrAl", "space_group": "Cmcm", "property": "plasma frequency and Fermi velocity", "method": {"name": "r²SCAN", "program": "The DFT code and BoltzTraP2 26.3.1", "known_error": "In our tests on 28 metals, its plasma frequencies missed the measured ones by 13% in the median and were mostly too high, most of all in the magnets Fe and FeSn, at 1.7 and 2.6 times the measured."}, "notes": ["BoltzTraP2 interpolated the bands from 1112 irreducible k-points. The sums over the Fermi surface are at 300 K, without spin–orbit coupling. The plasma frequency is Drude's, unscreened. All electrons are taken to have one mean free path λ, which isn't calculated. Correlations that make electrons heavier are left out.", "The remaining notes are on the crystal's structure and ground state.", "A crystal with this formula and space group has been made, but this one began from another, predicted structure, and needn't have the same arrangement of atoms."], "caution": "The crystal's structure or ground state is in some doubt; see the notes after the results.", "values": {"plasma_frequency_eV": 4.5, "rms_fermi_velocity_1e5_m_per_s": 5.12, "resistivity_times_mean_free_path_1e-16_ohm_m2": 13.1, "lowest_plasma_frequency_eV": 3.34, "highest_plasma_frequency_eV": 6.06, "resistivity_times_mean_free_path_along_best_axis_1e-16_ohm_m2": 7.32, "resistivity_times_mean_free_path_along_worst_axis_1e-16_ohm_m2": 22.2}, "structure": {"cell": {"a": 3.369, "b": 10.904, "c": 4.274}, "sites": [["Zr", "4c", 0, 0.1592, 0.25], ["Al", "4c", 0, 0.4289, 0.25]], "relaxed_in": "r²SCAN", "starting_structure": "a guess, made by putting other elements into a known structure and scaling its cell"}, "ground_state": {"method": "r²SCAN", "program": "dft", "energy_above_hull_meV_per_atom": 22, "magnetic_order": "none"}, "notes_on_the_results": {"notes": ["The plasma frequency is 6.06 eV along a, 3.56 along c and 3.34 along b, with a root mean square of 4.50. On their own k-mesh, these sums have 0.58 states per eV and atom at the Fermi level.", "The resistivity times λ is 7.32 × 10⁻¹⁶ Ω m² along a, 21.2 along c and 22.2 along b, with a harmonic mean of 13.1.", "The remaining notes are on the crystal's structure and ground state.", "The crystal's relaxation moved far from the starting structure.", "Learned potentials relaxed some other structures of this formula and put them higher, and DFT didn't calculate them, so one may still be lower."]}, "run_times": {"this_property": ["r²SCAN single point with band energies, 4 runs (4 atoms, 576 k-points): from 5 s (bands at 168 k-points) to 6 s (bands at 320 k-points) on 4 vCPUs (AMD EPYC), summing to 23 s.", "r²SCAN single point with band energies (4 atoms, 576 k-points, bands at 1,112 k-points): 6 s on 16 vCPUs (AMD EPYC).", "BoltzTraP2, band interpolation and Boltzmann transport, 3 runs (4 atoms, 5 bands): from 6 s (168 irreducible k-points) to 10 s (1,112 irreducible k-points) on 4 vCPUs (AMD EPYC), summing to 23 s.", "Together these used 4.7 vCPU-minutes."]}}